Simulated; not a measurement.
{"property": "cleavage with guests", "host": "GaN", "host_structure": "wurtzite", "plane": "(1 0 -1 0)", "guest": "Cu between sites", "coverage": "1.51 per nm², which is 1 in 4 of the plane's own cells", "series": ["The cleavage of wurtzite GaN on (1 0 -1 0), with guests between sites, 1 in 4 cells", "The cleavage of wurtzite GaN on (1 0 -1 0), with Cu between sites"], "definition": "The guests lie in an ordered sheet at the cut. The work of separation is the energy to part the crystal at a cut, per unit area, and so is the sum of the two new faces' energies. The rigid one moves the two sides apart with no atom relaxed, and the traction is its slope with the opening. The relaxed work's change for each guest is the guest's energy on the new face less that in the crystal, which is the segregation energy in Rice and Wang's theory of embrittlement. A negative one weakens the crystal. The number of guests is fixed, as in a fast fracture, and every cell is neutral. The relaxed work takes them from their lowest form in the crystal to their lowest on a face, and the rigid one parts the crystal as it has relaxed around them. The rigid values are those of one cut. The cut one layer further along, or one that leaves the guests on the other half, can be weaker. Other defects of the same atoms in the crystal, such as a guest on a host atom's site, with that atom pushed out, weren't searched, and may be lower. The z axis is the plane's normal, so a slab's upper face is (1 0 -1 0).", "method": "r²SCAN in VASP 6.6.1 (a patched build), on 64 sites that are 11.0 Å thick, in a cell of 8.22 × 8.22 Å at 78°, with about 12.5 Å of vacuum once they're apart. The learned potential PET-MAD ranked the plane's cuts, of which r²SCAN's lowest was taken, and searched the clean faces for a reconstruction in this cell. It then relaxed the guest from a grid over the faces and from just under them, and from the crystal's empty spheres and bonds near the cut, in 263 relaxations. r²SCAN relaxed the lowest forms, and every value and structure here is DFT's. In the crystal the plane's lattice and the cell's lean were held, and its height relaxed on the coarser mesh, so the traction at no opening isn't quite zero. Moments were tried with the guest in the crystal and on a face. Proposed forms in which a layer peels off were left out, since in a metastable crystal they begin another phase. So were clean faces on which the search's heat or hard shakes had put an atom on another element's site, or sunk one metal below another, which takes diffusion. The slab's middle, with 16 of its atoms, was held as in the crystal. The rest was relaxed on 8 k-points, and the energy is on 15 k-points, with Gaussian smearing of 0.1 eV and, where its faces differ, a dipole correction. A relaxation had that only if the slab has a gap and its two vacuum levels differ by over 1 eV. The closed cell has the same points in the plane, and its cut was opened by lengthening its third vector, with fewer points along that as it opens. All values are from plane waves to 600 eV and the PAW datasets Ga_h, N_GW_new and Cu_GW. Stresses were corrected for the basis's Pulay stress. Moments, parallel on each face, were tried on the atoms that lose bonds, in the rigid cut and in any low slab with a gap under 0.6 eV. A magnetic state is given if it's over 4 meV lower, so where moments are just setting in, a traction can be too high by a few per cent of the peak. PBEsol and r²SCAN+rVV10 repeated the key energies, and the traction at r²SCAN's peak, as single points on its structures, strained to their own lattices, but for r²SCAN+rVV10, which is on r²SCAN's. HSE06 repeated the relaxed work on the unstrained structures and 4 k-points, with r²SCAN's change to the finer mesh added. The other functionals had the starting moments of r²SCAN's magnetic states, and tried no others. But where the guest's odd electron had no moment, HSE06 was also run with the cell's moment held at 1 μB, and the lower state is given. Holding it raised the closed cell by 0.41 eV. Bader's charges are from critic2. Neighbours are listed out to 2.38 Å, or to 1.22 times the nearest one's distance if that is more, and gaps are those on the k-mesh. There is no spin–orbit coupling, zero-point motion or temperature.", "known_errors": "Values of this sort haven't been checked against measurements. In a few tests, a finer k-mesh, a thicker slab or single points in a second code, our DFT code, moved a guest's change in the relaxed work by about 0.01 eV, or under 1% of its cell's work. A harder search of 9 random cases moved none by over 0.01 eV. Those forms are included, but a face, or a guest on a site, may have a lower one too. The changes in the rigid work and the traction depend far more on the guest's form, and on how it lies to the cut: with N in AlN, two equally low forms give the first as 0.0 and −1.0 eV. ", "doubts": ["Some of these results are doubtful; see the notes after them."], "change_in_the_relaxed_work_eV_per_guest": {"r2SCAN": -4.25, "PBEsol": -3.54, "r2SCAN+rVV10": -4.14, "HSE06": -4.6}, "agreement_on_that_change": "The methods agree on the sign. They span 1.06 eV, or 26% of their mean size.", "change_in_the_relaxed_work_percent": {"r2SCAN": -27.7, "PBEsol": -24.1, "r2SCAN+rVV10": -24.3, "HSE06": -31.1}, "change_in_the_rigid_work_eV_per_guest": {"r2SCAN": -3.63, "PBEsol": -3.14, "r2SCAN+rVV10": -3.52}, "change_in_the_peak_traction_percent": {"r2SCAN": -17.3, "PBEsol": -16.2, "r2SCAN+rVV10": -16.5}, "agreement_on_the_traction's_change": "The methods agree on the sign. They span 1.1 percentage points, or 7% of their mean size.", "relaxed_work_of_separation_J_per_m2": {"with_guests": {"r2SCAN": 2.68, "PBEsol": 2.69, "r2SCAN+rVV10": 3.12, "HSE06": 2.47}, "clean": {"r2SCAN": 3.71, "PBEsol": 3.55, "r2SCAN+rVV10": 4.13, "HSE06": 3.58}}, "peak_traction_GPa": {"with_guests": {"r2SCAN": 30.9, "PBEsol": 30.2, "r2SCAN+rVV10": 32.2}, "clean": {"r2SCAN": 37.4, "PBEsol": 36.0, "r2SCAN+rVV10": 38.6}}, "cut": {"bonds_broken_in_the_cell": "8 Ga–N of 1.95 Å", "outermost_atoms": "4 Ga + 4 N on both faces", "gap_between_its_atomic_planes_ang": 1.84}, "perfect_crystal_r2SCAN": {"space_group": "P6_3mc (186)", "conventional_cell_to_which_the_indices_refer": {"a_ang": 3.187, "c_ang": 5.192, "gamma": 120.0}, "gap_eV": 2.31, "atoms": [{"element": "Ga", "neighbours_ang": "4 N at 1.950", "bader_charge_e": 1.63}, {"element": "N", "neighbours_ang": "4 Ga at 1.950", "bader_charge_e": -1.63}]}, "guest_in_the_crystal_r2SCAN": {"distance_from_the_cut's_middle_ang": 0.03, "neighbours_ang": "3 N at 2.004, 2 Ga at 2.359, 1 Ga at 2.391, 3 Ga at 2.402", "bader_charge_e": 0.41, "expansion_along_the_normal_ang": 0.13, "gap_eV": 0.0, "starts_on_the_coarser_mesh": [{"start": "one of the search's", "ended": "as the one given"}, {"start": "a shake of the best", "energy_eV": 0.0}], "structure": {"cell_ang": [[6.375, -5.192, 0.0], [6.375, 5.192, 0.0], [0.0, 0.0, 11.176]], "atoms_ang": ["Ga 0.000 -0.008 0.943", "N -0.002 -1.963 0.936", "Ga 1.572 -2.588 1.904", "N 1.626 -4.542 1.899", "Ga 1.591 -0.001 3.749", "N 1.591 -1.956 3.742", "Ga 3.179 -2.598 4.680", "N 3.193 -4.553 4.676", "Ga 3.183 -0.004 6.505", "N 3.184 -1.959 6.518", "Ga 4.785 -2.608 7.414", "N 4.785 -4.562 7.455", "Ga 4.785 0.069 9.235", "N 4.785 -1.985 9.251", "Ga 6.482 -2.688 10.187", "N 6.387 -4.602 10.251", "Ga 3.134 0.071 0.968", "N 3.145 -1.979 0.961", "Ga 4.785 -2.671 1.989", "N 4.785 -4.589 1.891", "Ga 4.785 0.003 3.740", "N 4.785 -1.957 3.768", "Ga 6.391 -2.598 4.680", "N 6.376 -4.553 4.676", "Ga 6.386 -0.004 6.505", "N 6.386 -1.959 6.518", "Ga 7.982 -2.603 7.434", "N 7.974 -4.559 7.453", "Ga 7.958 -0.016 9.295", "N 8.000 -1.964 9.284", "Ga 9.580 -2.581 10.250", "N 9.555 -4.539 10.244", "Ga 6.436 0.071 0.968", "N 6.425 -1.979 0.961", "Ga 7.997 -2.588 1.904", "N 7.943 -4.542 1.899", "Ga 7.978 -0.001 3.749", "N 7.979 -1.956 3.742", "Ga 9.570 -2.598 4.671", "N 9.563 -4.555 4.664", "Ga 9.565 -0.004 6.523", "N 9.568 -1.958 6.514", "Ga 11.159 -2.583 7.438", "N 11.159 -4.540 7.415", "Ga 11.159 -0.009 9.298", "N 11.159 -1.964 9.300", "Ga 12.739 -2.581 10.250", "N 12.764 -4.539 10.244", "Ga 9.569 -0.008 0.943", "N 9.571 -1.963 0.936", "Ga 11.159 -2.583 1.890", "N 11.159 -4.539 1.892", "Ga 11.159 -0.013 3.756", "N 11.159 -1.961 3.739", "Ga 12.749 -2.598 4.671", "N 12.756 -4.555 4.664", "Ga 12.754 -0.004 6.523", "N 12.751 -1.958 6.514", "Ga 14.336 -2.603 7.434", "N 14.345 -4.559 7.453", "Ga 14.361 -0.016 9.295", "N 14.318 -1.964 9.284", "Ga 15.837 -2.688 10.187", "N 15.932 -4.602 10.251", "Cu 4.785 -1.369 -0.016"]}}, "guest_on_a_face_r2SCAN": {"face": "upper", "height_over_the_host's_outermost_atom_ang": 1.36, "neighbours_ang": "1 N at 1.899", "bader_charge_e": 0.21, "moment_muB": 0.26, "slab_gap_eV": 0.78, "ionisation_energy_of_the_highest_filled_level_which_may_be_a_surface_state_eV": {"upper_face": 4.77, "lower_face": 5.09}, "moment_muB_per_cell": 1.0, "starts_on_the_coarser_mesh": [{"start": "one of the search's", "energy_eV": 0.63, "face": "upper", "height_over_the_host's_outermost_atom_ang": 1.32, "neighbours_ang": "2 N at 2.101, 2 Ga at 2.486"}, {"start": "one of the search's", "energy_eV": 0.24, "face": "upper", "height_over_the_host's_outermost_atom_ang": 1.35, "neighbours_ang": "1 N at 1.902"}, {"start": "one of the search's", "energy_eV": 0.62, "face": "upper", "height_over_the_host's_outermost_atom_ang": 1.78, "neighbours_ang": "1 N at 1.882, 1 Ga at 2.336"}, {"start": "a trial of moments", "energy_eV": 0.48, "face": "upper", "height_over_the_host's_outermost_atom_ang": 1.33, "neighbours_ang": "2 N at 2.119, 2 Ga at 2.466", "moment_muB": 0.09}, {"start": "a trial of moments", "ended": "as the one given"}, {"start": "a trial of moments", "energy_eV": 0.38, "face": "upper", "height_over_the_host's_outermost_atom_ang": 1.8, "neighbours_ang": "1 N at 1.895, 1 Ga at 2.316", "moment_muB": 0.27}, {"start": "a shake of the best", "energy_eV": 0.0}], "structure": {"cell_ang": [[6.375, -5.192, 0.0], [6.375, 5.192, 0.0], [0.0, 0.0, 21.7]], "atoms_ang": ["Ga 0.000 -0.170 6.523", "N 0.000 -1.966 6.279", "Ga 1.594 -2.587 7.077", "N 1.593 -4.538 7.153", "Ga 1.593 -0.027 9.055", "N 1.593 -1.972 9.019", "Ga 3.187 -2.597 9.930", "N 3.187 -4.552 9.930", "Ga 3.187 -0.001 11.771", "N 3.187 -1.956 11.771", "Ga 4.764 -2.631 12.667", "N 4.782 -4.575 12.681", "Ga 4.829 -0.017 14.569", "N 4.783 -1.951 14.522", "Ga 6.364 -2.752 15.171", "N 6.378 -4.553 15.424", "Ga 3.187 -0.170 6.522", "N 3.187 -1.966 6.279", "Ga 4.781 -2.587 7.077", "N 4.781 -4.538 7.153", "Ga 4.781 -0.027 9.055", "N 4.781 -1.972 9.019", "Ga 6.375 -2.597 9.930", "N 6.375 -4.552 9.930", "Ga 6.375 -0.001 11.771", "N 6.375 -1.956 11.771", "Ga 7.966 -2.602 12.648", "N 7.976 -4.552 12.683", "Ga 7.993 0.044 14.634", "N 7.978 -1.936 14.562", "Ga 9.562 -2.734 15.198", "N 9.562 -4.574 15.443", "Ga 6.375 -0.170 6.523", "N 6.375 -1.966 6.279", "Ga 7.969 -2.587 7.077", "N 7.969 -4.538 7.152", "Ga 7.969 -0.027 9.057", "N 7.969 -1.972 9.020", "Ga 9.562 -2.597 9.930", "N 9.562 -4.552 9.930", "Ga 9.562 -0.001 11.771", "N 9.562 -1.956 11.771", "Ga 11.158 -2.602 12.648", "N 11.148 -4.552 12.683", "Ga 11.132 0.044 14.634", "N 11.146 -1.936 14.562", "Ga 12.760 -2.752 15.171", "N 12.746 -4.553 15.424", "Ga 9.562 -0.169 6.523", "N 9.562 -1.965 6.278", "Ga 11.156 -2.587 7.077", "N 11.156 -4.538 7.152", "Ga 11.155 -0.027 9.057", "N 11.155 -1.972 9.020", "Ga 12.750 -2.597 9.930", "N 12.750 -4.552 9.930", "Ga 12.750 -0.001 11.771", "N 12.750 -1.956 11.771", "Ga 14.361 -2.631 12.667", "N 14.342 -4.575 12.681", "Ga 14.296 -0.017 14.569", "N 14.342 -1.951 14.522", "Ga 15.937 -2.657 15.500", "N 15.937 -4.512 15.424", "Cu 3.187 -0.646 16.861"]}}, "clean_slab_r2SCAN": {"slab_gap_eV": 1.92, "ionisation_energy_of_the_highest_filled_level_which_may_be_a_surface_state_eV": 5.81, "largest_move_from_the_crystal's_sites_ang": 0.32}, "rigid_opening_with_guests_r2SCAN": {"columns": ["opening_ang", "energy_J_per_m2", "traction_GPa", "gap_eV", "largest_moment_muB"], "rows": ["0 | 0.0 | 0.2 | 0.0 | –", "0.25 | 0.425 | 27.5 | 0.0 | –", "0.45 | 1.018 | 30.9 | 0.0 | –", "0.65 | 1.618 | 28.4 | 0.0 | –", "0.9 | 2.262 | 22.5 | 0.0 | –", "1.4 | 3.099 | 11.9 | 0.0 | –", "2.2 | 3.642 | 3.8 | 0.0 | 0.06", "apart | 3.901 | – | 0.0 | 0.08"]}, "rigid_opening_clean_r2SCAN": {"columns": ["opening_ang", "energy_J_per_m2", "traction_GPa", "gap_eV"], "rows": ["0 | 0.0 | 0.19 | 2.31", "0.25 | 0.491 | 32.5 | 2.12", "0.45 | 1.204 | 37.4 | 1.92", "0.65 | 1.931 | 35.0 | 1.71", "0.9 | 2.73 | 28.5 | 1.45", "1.4 | 3.792 | 15.0 | 1.02", "2.2 | 4.479 | 4.8 | 0.72", "apart | 4.778 | – | 0.74"]}, "notes_on_the_results": {"doubts": ["From either of two starts, a single point for PBEsol's value kept under half the moments of the state that it repeats, so it may be another magnetic state's."]}, "run_times": ["r²SCAN relaxation of the crystal, in VASP (4 atoms): 266 s on 16 vCPUs (AMD EPYC).", "a search of cuts and their faces on the learned potential PET-MAD (16 atoms): 116 s on 16 vCPUs (AMD EPYC).", "r²SCAN relaxation of a slab, in VASP (16 atoms): 957 s on 16 vCPUs (AMD EPYC).", "r²SCAN relaxation of a slab, from a shake, in VASP (16 atoms): 682 s on 16 vCPUs (AMD EPYC).", "a search of faces in a wider cell on the learned potential PET-MAD (64 atoms): 796 s on 16 vCPUs (AMD EPYC).", "r²SCAN relaxation of a slab, in VASP, 8 runs (64 to 65 atoms): 1,325 to 5,938 s each on 32 vCPUs (AMD EPYC, Intel Xeon).", "r²SCAN relaxation of a slab, from a shake, in VASP, 2 runs (64 to 65 atoms): 5,684 to 12,468 s each on 32 vCPUs (AMD EPYC, Intel Xeon).", "a search of a guest's sites on the learned potential PET-MAD (64 atoms): 523 s on 16 vCPUs (AMD EPYC).", "r²SCAN single point of the closed cell, in VASP, 5 runs (64 to 65 atoms): 371 to 2,208 s each on 32 vCPUs (AMD EPYC, Intel Xeon).", "r²SCAN single point of a slab, in VASP, 6 runs (64 to 65 atoms): 1,349 to 12,117 s each on 32 vCPUs (AMD EPYC, Intel Xeon).", "r²SCAN single point of a partly opened cut, in VASP, 12 runs (64 to 65 atoms): 931 to 6,013 s each on 32 vCPUs (AMD EPYC, Intel Xeon).", "PBEsol relaxation of the crystal, in VASP (4 atoms): 34 s on 16 vCPUs (AMD EPYC).", "PBEsol single point of the closed cell, in VASP, 2 runs (64 to 65 atoms): 658 to 808 s each on 32 vCPUs (AMD EPYC).", "PBEsol single point of a slab, in VASP, 5 runs (64 to 65 atoms): 1,044 to 3,091 s each on 32 vCPUs (AMD EPYC, Intel Xeon).", "PBEsol single point of a partly opened cut, in VASP, 2 runs (64 to 65 atoms): 614 to 826 s each on 32 vCPUs (AMD EPYC).", "r²SCAN+rVV10 single point of the closed cell, in VASP, 2 runs (64 to 65 atoms): 1,183 to 2,093 s each on 32 vCPUs (AMD EPYC).", "r²SCAN+rVV10 single point of a slab, in VASP, 4 runs (64 to 65 atoms): 1,398 to 5,019 s each on 32 vCPUs (AMD EPYC, Intel Xeon).", "r²SCAN+rVV10 single point of a partly opened cut, in VASP, 2 runs (64 to 65 atoms): 1,674 to 1,770 s each on 32 vCPUs (AMD EPYC, Intel Xeon).", "HSE06 single point of the closed cell, in VASP, 3 runs (64 to 65 atoms): 3,722 to 9,782 s each on 32 vCPUs (AMD EPYC, Intel Xeon).", "HSE06 single point of a slab, in VASP, 2 runs (64 to 65 atoms): 10,898 to 17,263 s each on 32 vCPUs (AMD EPYC).", "a search of a guest's sites under the faces on the learned potential PET-MAD (64 atoms): 48 s on 16 vCPUs (Intel Xeon).", "a search of a guest's sites in the crystal on the learned potential PET-MAD (64 atoms): 175 s on 16 vCPUs (Intel Xeon).", "r²SCAN relaxation of the crystal with its guest, in VASP (65 atoms): 1,937 s on 32 vCPUs (AMD EPYC).", "r²SCAN trial of moments, in VASP (65 atoms): 2,229 s on 32 vCPUs (AMD EPYC).", "r²SCAN relaxation of the crystal with its guest, from a shake, in VASP (65 atoms): 4,009 s on 32 vCPUs (AMD EPYC)."]}